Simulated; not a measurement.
{"series": "The 180° wall on (11-20), the armchair inversion boundary, in ZnO with about 25% of its Zn replaced, in arrangement 1", "what_changes": "the guests", "about": "These values are gathered from the members' own records, and the series may have further members that aren't given here. A pair of members is compared in the methods that have both. The methods disagree on it if two put it in opposite orders, each by more than any stated margin, and it's otherwise too close to tell if one is within that margin. Signs are counted likewise. A percentage is null where the mean size is within the margin. Agreement between methods doesn't show that they're right.", "quantities": [{"quantity": "the wall's energy, in mJ/m²", "methods_and_checks": ["Plane-wave PAW DFT at 0 K in the DFT code. The structures are r²SCAN+rVV10's, and the other methods are single points on those, scaled to their own lattices. No directly measured wall energy was found to check these against."], "members": [{"member": "Be", "r²SCAN+rVV10": 237.0, "r²SCAN": 209.0, "PBEsol": 212.0, "LDA": 253.0, "HSE06": 169.0}, {"member": "Ca", "r²SCAN+rVV10": 162.0, "r²SCAN": 151.0, "PBEsol": 146.0, "LDA": 165.0, "HSE06": 141.0}, {"member": "Cd", "r²SCAN+rVV10": 189.0, "r²SCAN": 171.0, "PBEsol": 164.0, "LDA": 190.0, "HSE06": 151.0}, {"member": "Mg", "r²SCAN+rVV10": 199.0, "r²SCAN": 182.0, "PBEsol": 177.0, "LDA": 202.0, "HSE06": 160.0}], "agreement": {"margin": 10.0, "all methods": {"on_each_member's_sign": {"agree": 4, "disagree": 0}, "on_each_pair's_order": {"agree": 3, "disagree": 0, "too_close_to_tell": 3}}, "r²SCAN against r²SCAN+rVV10": {"on_each_member's_sign": {"agree": 4, "disagree": 0}, "on_each_pair's_order": {"agree": 5, "disagree": 0, "too_close_to_tell": 1}, "mean_difference": -18.5, "mean_absolute_difference_as_percent_of_the_mean_size": 9.4, "mean_absolute_difference_in_changes_between_members_as_percent_of_their_mean_size": 22.1}, "PBEsol against r²SCAN+rVV10": {"on_each_member's_sign": {"agree": 4, "disagree": 0}, "on_each_pair's_order": {"agree": 5, "disagree": 0, "too_close_to_tell": 1}, "mean_difference": -22.0, "mean_absolute_difference_as_percent_of_the_mean_size": 11.2, "mean_absolute_difference_in_changes_between_members_as_percent_of_their_mean_size": 12.8}, "LDA against r²SCAN+rVV10": {"on_each_member's_sign": {"agree": 4, "disagree": 0}, "on_each_pair's_order": {"agree": 5, "disagree": 0, "too_close_to_tell": 1}, "mean_difference": 5.75, "mean_absolute_difference_as_percent_of_the_mean_size": 2.9, "mean_absolute_difference_in_changes_between_members_as_percent_of_their_mean_size": 19.1}, "HSE06 against r²SCAN+rVV10": {"on_each_member's_sign": {"agree": 4, "disagree": 0}, "on_each_pair's_order": {"agree": 3, "disagree": 0, "too_close_to_tell": 3}, "mean_difference": -41.5, "mean_absolute_difference_as_percent_of_the_mean_size": 21.1, "mean_absolute_difference_in_changes_between_members_as_percent_of_their_mean_size": 60.4}}}, {"quantity": "the mean barrier to one step of the wall, in mJ/m²", "methods_and_checks": ["Plane-wave PAW DFT at 0 K in the DFT code. The structures are r²SCAN+rVV10's, and the other methods are single points on those, scaled to their own lattices. These barriers are for a periodic cell, and none has been checked against a measurement. In AlN eight defects' effects on one changed by 100% of their mean size, on average, in a cell of twice the area. The wall was held flat, so that all the rows of atoms in one plane reverse together. A wall that moves row by row meets lower barriers."], "members": [{"member": "Be", "r²SCAN+rVV10": 178.0, "r²SCAN": 178.0, "PBEsol": 174.0, "LDA": 188.0, "HSE06": 184.0}, {"member": "Ca", "r²SCAN+rVV10": 84.0, "r²SCAN": 83.0, "PBEsol": 81.0, "LDA": 90.0, "HSE06": 85.0}, {"member": "Cd", "r²SCAN+rVV10": 119.0, "r²SCAN": 118.0, "PBEsol": 116.0, "LDA": 128.0, "HSE06": 118.0}, {"member": "Mg", "r²SCAN+rVV10": 120.0, "r²SCAN": 118.0, "PBEsol": 114.0, "LDA": 127.0, "HSE06": 119.0}], "agreement": {"margin": 10.0, "all methods": {"on_each_member's_sign": {"agree": 4, "disagree": 0}, "on_each_pair's_order": {"agree": 5, "disagree": 0, "too_close_to_tell": 1}}, "r²SCAN against r²SCAN+rVV10": {"on_each_member's_sign": {"agree": 4, "disagree": 0}, "on_each_pair's_order": {"agree": 5, "disagree": 0, "too_close_to_tell": 1}, "mean_difference": -1.0, "mean_absolute_difference_as_percent_of_the_mean_size": 0.8, "mean_absolute_difference_in_changes_between_members_as_percent_of_their_mean_size": 2.1}, "PBEsol against r²SCAN+rVV10": {"on_each_member's_sign": {"agree": 4, "disagree": 0}, "on_each_pair's_order": {"agree": 5, "disagree": 0, "too_close_to_tell": 1}, "mean_difference": -4.0, "mean_absolute_difference_as_percent_of_the_mean_size": 3.2, "mean_absolute_difference_in_changes_between_members_as_percent_of_their_mean_size": 3.5}, "LDA against r²SCAN+rVV10": {"on_each_member's_sign": {"agree": 4, "disagree": 0}, "on_each_pair's_order": {"agree": 5, "disagree": 0, "too_close_to_tell": 1}, "mean_difference": 8.0, "mean_absolute_difference_as_percent_of_the_mean_size": 6.4, "mean_absolute_difference_in_changes_between_members_as_percent_of_their_mean_size": 4.9}, "HSE06 against r²SCAN+rVV10": {"on_each_member's_sign": {"agree": 4, "disagree": 0}, "on_each_pair's_order": {"agree": 5, "disagree": 0, "too_close_to_tell": 1}, "mean_difference": 1.25, "mean_absolute_difference_as_percent_of_the_mean_size": 1.8, "mean_absolute_difference_in_changes_between_members_as_percent_of_their_mean_size": 8.1}}}]}